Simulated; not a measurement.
{"formula": "Rb2Pd3ZrS6", "space_group": "Fmmm", "property": "orbital make-up of the electronic states", "method": {"name": "r²SCAN, with Löwdin's projections of the states", "program": "our DFT code", "known_error": "In our tests on 61 crystals, our DFT code and VASP agreed within 0.05 eV on a centre and 1 point on a share nine times in ten, but another choice of orbitals often changes a share by 10 to 60% of itself, and typically moves a centre by 0.1 eV, or by 0.3 for an early metal's d and 0.7 for a metal's p."}, "notes": ["Our DFT code projects the states on free atoms' orbitals, made orthogonal by Löwdin's method, and our own script averages over energy, so counts and shares are approximate.", "A shell's centre is the mean energy of the middle 80% of its filled states, over all its element's atoms, and its marks are the means around their 10% and 90% points. Its count includes its share of the bonds, so a formally empty shell has one too.", "Energies are from the valence-band top, and states are counted down to −12 eV, or −17 for Rb 4p, Zr 4d and S 3p. A shell may have gaps between its marks, so its centre is a mean and needn't be a level. Weight in a distant band can pull a mark far out, and the centre too.", "The shares of the highest filled and the lowest empty state are means over any states that are degenerate with them. Those within 0.3 eV can differ, since a flatter band nearby can outweigh that state.", "The rest of the states lies in shells that aren't named, such as most elements' outer s, or in no orbital, as between the atoms. Most metals' empty p shells aren't projected on, so their neighbours' counts and shares take in part of that weight.", "These states are calculated without spin–orbit coupling, which would split Rb 4p.", "The remaining notes are on the crystal's structure and ground state.", "The gap in r²SCAN is typically 20 to 30% too narrow, by our tests."], "structure": {"cell": {"a": 9.7, "b": 14.532, "c": 16.763}, "sites": [["Rb", "8f", 0.25, 0.25, 0.25], ["Rb", "8h", 0, 0.1965, 0], ["Pd", "8g", 0.33, 0, 0], ["Pd", "16n", 0.1645, 0, 0.1613], ["Zr", "8i", 0, 0, 0.3328], ["S", "16m", 0, 0.1059, 0.2074], ["S", "32p", 0.1822, 0.1072, 0.396]], "relaxed_in": "r²SCAN", "starting_structure": "a guess, made by putting other elements into another crystal's structure, and relaxing or resizing it with learned potentials"}, "values": {"filled_shells": {"Rb 4p": {"electrons_per_atom": 6.0, "centre_eV": -10.71, "lower_mark_eV": -11.0, "upper_mark_eV": -10.4}, "Pd 4d": {"electrons_per_atom": 8.9, "centre_eV": -2.56, "lower_mark_eV": -4.8, "upper_mark_eV": -0.7}, "Zr 4d": {"electrons_per_atom": 2.7, "centre_eV": null, "lower_mark_eV": null, "upper_mark_eV": -1.0}, "S 3p": {"electrons_per_atom": 4.7, "centre_eV": -2.75, "lower_mark_eV": -4.9, "upper_mark_eV": -0.7}}, "shares_within_0.3_eV_of_the_valence_band_top_percent": {"S 3p": 48, "Pd 4d": 45, "Zr 4d": 2, "the rest": 5}, "shares_within_0.3_eV_of_the_conduction_band_bottom_percent": {"S 3p": 50, "Pd 4d": 31, "Zr 4d": 6, "the rest": 14}, "shares_of_the_highest_filled_state_percent": {"S 3p": 64, "Pd 4d": 30, "Zr 4d": 4, "the rest": 1}, "shares_of_the_lowest_empty_state_percent": {"S 3p": 49, "Pd 4d": 34, "Zr 4d": 1, "the rest": 16}}, "ground_state": {"method": "r²SCAN", "program": "our DFT code", "energy_above_hull_meV_per_atom": 0, "magnetic_order": "none"}, "notes_on_the_results": {"notes": ["Part of Zr 4d lies far down, among the s bands, which pull its lower mark down to −9.8 eV, and can pull its centre too, which comes out at −3.12 eV, so neither is given as a value.", "The highest energy at which Rb 4p holds most of the states is −10.27 eV, and the next band begins 4.50 eV above that."]}, "run_times": {"this_property": ["Our DFT code, r²SCAN single point with density of states (24 atoms, 4×4×4 k-mesh, 8×8×8 k-mesh for the density of states): 33 s on 16 vCPUs (AMD EPYC)."]}}